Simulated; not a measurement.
{"material": "P6₃/mmc La(0001) on P4₂/mnm TiO₂(110)", "family": "metals on semiconductors and insulators", "design": {"substrate": "TiO2", "film": "La", "fit": 1}, "method": "One abrupt interface between two stoichiometric slabs in vacuum, at 0 K, with the film strained to the substrate. Indices are on the axes of each space group's standard setting. Each crystal was relaxed beforehand in r²SCAN+rVV10 in VASP. The learned potential PET-MAD ranked its faces and endings, and with D3 chose the arrangement, and but for magnetic metals and some other magnets set the film's thinning and inner displacements and each slab's far face, which DFT holds as they are. r²SCAN+rVV10 in our DFT code (PAW, 480 eV, dipole correction) relaxed up to 6 Å on each side of the interface, and the same atoms of each slab alone, for up to three pairs of endings. The values are those of the pair with the highest work of separation less the cost of its two cuts, which is the potential's less what the bare slabs gain in DFT. Band edges are those of the unstrained bulk crystals in HSE06, plus any spin–orbit shift from r²SCAN in VASP, lined up by the atoms' potentials in each slab's middle, and followed to the interface along any field there.", "check_against_measurements": {"summary": "The barriers were compared with published measurements on 249 pairs, whatever face was measured and with a pair's two barriers related by its measured gap, and were 0.45 eV off for electrons and 0.53 for holes (root mean square), with the largest misses on wide gaps. Their differences between two substrates under one metal beat predicting none, though for electrons only narrowly without the gaps of over 5 eV, but those between two metals on one substrate didn't: they were 0.44 eV off against 0.38, though 70% of those measured at 0.2 eV or more had the right sign. The works were compared with those of 62 pairs, mostly from liquid drops on ceramics or glass and then raised by 28% (the median by which the solid metals' calculated surface energies exceed their liquids' measured surface tensions), and were 0.76 J/m² too high on average, most of all on nitrides, SiC and diamond, and their differences were worse than predicting none (1.04 against 0.54 J/m²). The dipole is unchecked. Where two metals' barriers were calculated to differ by 0.65 eV or more, the measured difference was typically a third of that, so a ranking of metals is the calculation's, and may not hold in real contacts. The 25 electron barriers that were calculated at 0.6 eV or less, with 1.5 eV or more for holes, were 0.5 eV too low on average. About a fifth of the library was added after this comparison: most of its magnets, ordered alloys and semimetals, every crystal of over 24 atoms, and those with Pr, Nd or a noble gas. Eleven electron barriers with those metals, seven of them Cr's, were then 0.77 eV off, or 0.43 without Cr on BN, which was 2.2 eV too low. Three more were stopped unfinished.", "properties": {"electron barrier": {"bar": "missed, with an error in a change of substrate of 0.63 eV, against a bar of 0.40 and 1.31 for predicting no change", "least_change_taken_as_resolved": "0.65 eV"}, "hole barrier": {"bar": "missed, with an error in a change of substrate of 0.80 eV, against a bar of 0.40 and 1.71 for predicting no change", "least_change_taken_as_resolved": "0.8 eV"}}, "failed": {"a barrier's change between two metals on one substrate": "an error of 0.44 eV, against a bar of 0.40 and 0.38 for predicting no change", "work of separation": "an error in a change of 1.04 J/m², against a bar of 0.45 and 0.54 for predicting no change"}}, "known_limit": "Against measurements of liquid metals on crystals with a gap, this method's works of separation did worse than predicting no change. They are those of ideal, clean faces, and can be many times the measured ones, above all on diamond, SiC and nitrides.", "warnings": ["Nothing tests how far the two crystals would react in time, or whether this interface could be grown. Other faces, endings or oxygen contents can give very different values."], "caution": "Some of these results are doubtful; see the notes after them.", "substrate": {"formula": "TiO2", "space_group": "P4_2/mnm", "lattice_lengths_A": [4.587, 4.587, 2.957], "face": "(110)", "cells_in_the_ending": 1, "outer_planes_before_relaxing": "O, Ti₂O₂ at 1.3 Å, O at 2.5 Å", "on_the_relaxed_bare_face": "each element's outermost atom lies at a depth of 0.0 Å for O and 1.1 Å for Ti", "hse06_gap_eV": 3.37, "r2scan_rvv10_gap_without_spin_orbit_coupling_eV": 2.21, "spin_orbit_coupling_included": false, "bare_ionisation_energy_eV": 8.07, "bare_electron_affinity_eV": 4.69}, "film": {"formula": "La", "space_group": "P6_3/mmc", "lattice_lengths_A": [3.75, 3.75, 11.956], "face": "(0001)", "cells_in_the_ending": 1, "outer_planes_before_relaxing": "La, La at 3.0 Å", "note": "The lattice lengths are the unstrained crystal's, and the bare levels the strained film's.", "bare_work_function_eV": 3.39}, "fit": "8 cells of La(0001) on 5 of TiO₂(110), with [1-100] along [1-10], in 95.9 Å² and 212 atoms; the film is strained by −0.1% and −1.4% in the plane and +1.1% along its normal", "values": {"electron_barrier_eV": 0.38, "hole_barrier_eV": 2.99, "work_of_separation_J_per_m2": 2.91, "shortest_distance_across_A": 2.3, "interface_dipole_eV": -1.68}, "standard_errors": {"electron_barrier_eV": 0.2, "hole_barrier_eV": 0.2, "interface_dipole_eV": 0.2}, "definitions": {"electron_barrier_eV": "The substrate's conduction edge less the Fermi level.", "hole_barrier_eV": "The Fermi level less the substrate's valence edge.", "work_of_separation_J_per_m2": "The energy to part the interface into two relaxed slabs, with the film still strained.", "shortest_distance_across_A": "The shortest distance between an atom of the substrate and one of the film.", "interface_dipole_eV": "How far joining raises the film's levels against the substrate's, from where a common vacuum level puts them.", "standard_errors": "Rough allowances for tied endings, a field in a slab, charge in r²SCAN's bands or a semimetal's gap on the k-mesh. They aren't statistical, and leave out the method's own error."}, "search": ["the learned potential PET-MAD, with D3's dispersion, relaxed 32 placings, and has a work of separation of 2.80 J/m² for this one", "TiO₂ ends, before relaxing and in one cell of its face, in O, Ti₂O₂ at 1.3 Å, O at 2.5 Å", "La ends, before relaxing and in one cell of its face, in La, La at 3.0 Å"], "other_endings": [], "bonding": "shortest distance across 2.30 Å (La–O, the film's atom first); contacts within 1.17 times their covalent radii and 0.7 Å of both atoms' shortest: La–O 25.0 per nm² at 2.30–2.95 Å", "structure": {"cell_A": [[0.0, 6.488, 0.0], [-14.787, 0.0, 0.0], [0.0, 0.0, 43.2]], "symbols": "O Ti Ti O O O O Ti Ti O O O O Ti Ti O O O O Ti Ti O O O O Ti Ti O O O O Ti Ti O O O O Ti Ti O O O O Ti Ti O O O O Ti Ti O O O O Ti Ti O O O O Ti Ti O O O O Ti Ti O O O O Ti Ti O O O O Ti Ti O O O O Ti Ti O O O O Ti Ti O O O O Ti Ti O O O O Ti Ti O O O O Ti Ti O O O O Ti Ti O O O O Ti Ti O O O O Ti Ti O O O O Ti Ti O O O O Ti Ti O O O O Ti Ti O O O O Ti Ti O O O O Ti Ti O O O O Ti Ti O O O O Ti Ti O O O O Ti Ti O O O La La La La La La La La La La La La La La La La La La La La La La La La La La La La La La La La", "substrate_atoms": 180, "positions_from_the_learned_potential_A": [[-11.82, 6.48, 7.15], [-11.83, 3.24, 8.6], [-10.33, 0.0, 8.21], [-10.35, 2.03, 8.28], [-10.34, 4.46, 8.28], [-11.83, 0.0, 9.69], [-11.83, 3.24, 10.4], [-11.82, 6.49, 11.54], [-10.35, 3.24, 11.76], [-10.35, 5.19, 11.65], [-10.35, 1.3, 11.65], [-11.83, 3.24, 12.94], [-11.83, 0.0, 13.64], [-11.83, 3.24, 14.91], [-10.35, 0.0, 14.91], [-10.35, 1.97, 14.91], [-10.35, 4.51, 14.91], [-11.83, 0.0, 16.18], [-11.83, 3.24, 16.88], [-11.83, 0.0, 18.15], [-10.35, 3.24, 18.15], [-10.35, 5.22, 18.15], [-10.35, 1.27, 18.15], [-11.83, 3.24, 19.42], [-11.83, 0.0, 20.13], [-11.83, 3.26, 21.35], [-10.34, 0.01, 21.33], [-10.36, 1.97, 21.43], [-10.35, 4.53, 21.42], [-11.83, 0.0, 22.71], [-11.82, 3.29, 23.44], [-11.85, 0.07, 24.53], [-10.34, 3.34, 24.67], [-10.37, 5.28, 25.04], [-10.37, 1.31, 24.93], [-11.86, 3.13, 26.08], [-8.86, 6.48, 7.15], [-8.87, 3.24, 8.6], [-7.38, 0.0, 8.21], [-7.39, 2.03, 8.28], [-7.39, 4.46, 8.28], [-8.87, 0.0, 9.69], [-8.87, 3.24, 10.4], [-8.86, 6.49, 11.54], [-7.39, 3.24, 11.76], [-7.39, 5.19, 11.65], [-7.39, 1.3, 11.65], [-8.87, 3.24, 12.94], [-8.87, 0.0, 13.64], [-8.87, 3.24, 14.91], [-7.39, 0.0, 14.91], [-7.39, 1.97, 14.91], [-7.39, 4.51, 14.91], [-8.87, 0.0, 16.18], [-8.87, 3.24, 16.88], [-8.87, 0.0, 18.15], [-7.39, 3.24, 18.15], [-7.39, 5.22, 18.15], [-7.39, 1.27, 18.15], [-8.87, 3.24, 19.42], [-8.87, 0.0, 20.13], [-8.87, 3.25, 21.34], [-7.39, 0.01, 21.33], [-7.4, 1.97, 21.45], [-7.39, 4.52, 21.45], [-8.89, 0.01, 22.7], [-8.92, 3.26, 23.41], [-8.88, 0.1, 24.53], [-7.39, 3.24, 24.57], [-7.48, 5.23, 24.85], [-7.31, 1.26, 24.85], [-8.8, 3.13, 26.03], [-5.9, 6.48, 7.15], [-5.91, 3.24, 8.6], [-4.42, 0.0, 8.21], [-4.43, 2.03, 8.28], [-4.43, 4.46, 8.28], [-5.91, 0.0, 9.69], [-5.91, 3.24, 10.4], [-5.9, 6.49, 11.54], [-4.44, 3.24, 11.76], [-4.44, 5.19, 11.65], [-4.44, 1.3, 11.65], [-5.91, 3.24, 12.94], [-5.91, 0.0, 13.64], [-5.91, 3.24, 14.91], [-4.44, 0.0, 14.91], [-4.44, 1.97, 14.91], [-4.44, 4.51, 14.91], [-5.91, 0.0, 16.18], [-5.91, 3.24, 16.88], [-5.91, 0.0, 18.15], [-4.44, 3.24, 18.15], [-4.44, 5.22, 18.15], [-4.44, 1.27, 18.15], [-5.91, 3.24, 19.42], [-5.91, 0.0, 20.13], [-5.91, 3.25, 21.34], [-4.45, 0.0, 21.33], [-4.44, 1.96, 21.42], [-4.43, 4.52, 21.43], [-5.91, 6.48, 22.69], [-5.87, 3.22, 23.41], [-5.9, 6.38, 24.53], [-4.44, 3.14, 24.68], [-4.42, 5.18, 24.92], [-4.42, 1.21, 25.05], [-5.99, 3.37, 26.04], [-2.95, 6.48, 7.15], [-2.95, 3.24, 8.6], [-1.46, 0.0, 8.21], [-1.47, 2.03, 8.28], [-1.47, 4.46, 8.28], [-2.96, 0.0, 9.69], [-2.96, 3.24, 10.4], [-2.95, 6.49, 11.54], [-1.48, 3.24, 11.76], [-1.48, 5.19, 11.65], [-1.48, 1.3, 11.65], [-2.96, 3.24, 12.94], [-2.96, 0.0, 13.64], [-2.96, 3.24, 14.91], [-1.48, 0.0, 14.91], [-1.48, 1.97, 14.91], [-1.48, 4.51, 14.91], [-2.96, 0.0, 16.18], [-2.96, 3.24, 16.88], [-2.96, 0.0, 18.15], [-1.48, 3.24, 18.15], [-1.48, 5.22, 18.15], [-1.48, 1.27, 18.15], [-2.96, 3.24, 19.42], [-2.96, 0.0, 20.13], [-2.96, 3.24, 21.35], [-1.49, 0.0, 21.31], [-1.48, 1.96, 21.43], [-1.48, 4.52, 21.44], [-2.96, 6.49, 22.71], [-2.98, 3.19, 23.43], [-2.94, 6.41, 24.53], [-1.48, 3.2, 24.62], [-1.43, 5.2, 24.92], [-1.52, 1.24, 24.99], [-2.93, 3.36, 26.08], [-14.78, 6.48, 7.15], [-14.78, 3.24, 8.6], [-13.29, 0.0, 8.21], [-13.3, 2.03, 8.28], [-13.3, 4.46, 8.28], [-14.79, 0.0, 9.69], [-14.79, 3.24, 10.4], [-14.78, 6.49, 11.54], [-13.31, 3.24, 11.76], [-13.31, 5.19, 11.65], [-13.31, 1.3, 11.65], [0.0, 3.24, 12.94], [0.0, 0.0, 13.64], [0.0, 3.24, 14.91], [-13.31, 0.0, 14.91], [-13.31, 1.97, 14.91], [-13.31, 4.51, 14.91], [0.0, 0.0, 16.18], [0.0, 3.24, 16.88], [0.0, 0.0, 18.15], [-13.31, 3.24, 18.15], [-13.31, 5.22, 18.15], [-13.31, 1.27, 18.15], [0.0, 3.24, 19.42], [0.0, 0.0, 20.13], [-0.0, 3.25, 21.34], [-13.3, 0.01, 21.31], [-13.31, 1.97, 21.44], [-13.31, 4.53, 21.43], [-0.0, 0.0, 22.7], [-14.79, 3.24, 23.41], [-0.0, 0.0, 24.49], [-13.3, 3.29, 24.63], [-13.28, 5.25, 24.98], [-13.36, 1.28, 24.93], [-0.0, 3.23, 26.01], [-4.02, 3.41, 36.05], [-4.02, 1.24, 33.26], [-7.36, 3.19, 30.37], [-6.68, 1.52, 27.35], [-7.72, 3.41, 36.05], [-7.71, 1.24, 33.26], [-11.01, 3.3, 30.38], [-10.24, 1.73, 27.47], [-5.87, 0.16, 36.05], [-5.86, 4.48, 33.26], [-9.18, 6.46, 30.47], [-8.1, 4.97, 27.34], [-11.42, 3.41, 36.05], [-11.41, 1.24, 33.26], [-14.73, 3.19, 30.34], [-13.79, 1.69, 27.5], [-9.57, 0.16, 36.05], [-9.56, 4.48, 33.26], [-12.89, 0.03, 30.1], [-12.0, 4.93, 27.51], [-0.33, 3.41, 36.05], [-0.32, 1.24, 33.26], [-3.67, 3.07, 30.37], [-2.75, 1.56, 27.51], [-13.26, 0.16, 36.05], [-13.26, 4.48, 33.26], [-1.83, 6.4, 30.09], [-0.99, 4.79, 27.48], [-2.17, 0.16, 36.05], [-2.17, 4.48, 33.26], [-5.46, 6.4, 30.44], [-4.55, 4.76, 27.46]], "relaxed_positions_A": [[-11.82, 6.48, 7.15], [-11.83, 3.24, 8.6], [-10.33, 0.0, 8.21], [-10.35, 2.03, 8.28], [-10.34, 4.46, 8.28], [-11.83, 0.0, 9.69], [-11.83, 3.24, 10.4], [-11.82, 6.49, 11.54], [-10.35, 3.24, 11.76], [-10.35, 5.19, 11.65], [-10.35, 1.3, 11.65], [-11.83, 3.24, 12.94], [-11.83, 0.0, 13.64], [-11.83, 3.24, 14.91], [-10.35, 0.0, 14.91], [-10.35, 1.97, 14.91], [-10.35, 4.51, 14.91], [-11.83, 0.0, 16.18], [-11.83, 3.24, 16.88], [-11.83, 0.0, 18.15], [-10.35, 3.24, 18.15], [-10.35, 5.22, 18.15], [-10.35, 1.27, 18.15], [-11.83, 3.24, 19.42], [-11.83, 0.0, 20.13], [-11.83, 3.27, 21.39], [-10.35, 0.01, 21.36], [-10.36, 1.97, 21.44], [-10.34, 4.54, 21.41], [-11.83, -0.01, 22.75], [-11.83, 3.35, 23.43], [-11.85, 0.07, 24.58], [-10.39, 3.33, 24.72], [-10.36, 5.26, 25.16], [-10.34, 1.33, 24.96], [-11.83, 3.13, 26.16], [-8.86, 6.48, 7.15], [-8.87, 3.24, 8.6], [-7.38, 0.0, 8.21], [-7.39, 2.03, 8.28], [-7.39, 4.46, 8.28], [-8.87, 0.0, 9.69], [-8.87, 3.24, 10.4], [-8.86, 6.49, 11.54], [-7.39, 3.24, 11.76], [-7.39, 5.19, 11.65], [-7.39, 1.3, 11.65], [-8.87, 3.24, 12.94], [-8.87, 0.0, 13.64], [-8.87, 3.24, 14.91], [-7.39, 0.0, 14.91], [-7.39, 1.97, 14.91], [-7.39, 4.51, 14.91], [-8.87, 0.0, 16.18], [-8.87, 3.24, 16.88], [-8.87, 0.0, 18.15], [-7.39, 3.24, 18.15], [-7.39, 5.22, 18.15], [-7.39, 1.27, 18.15], [-8.87, 3.24, 19.42], [-8.87, 0.0, 20.13], [-8.88, 3.25, 21.37], [-7.4, -0.0, 21.36], [-7.4, 1.96, 21.45], [-7.39, 4.52, 21.45], [-8.89, 0.01, 22.73], [-8.91, 3.27, 23.41], [-8.89, 0.07, 24.56], [-7.43, 3.22, 24.56], [-7.47, 5.2, 24.91], [-7.28, 1.25, 24.9], [-8.74, 3.1, 26.07], [-5.9, 6.48, 7.15], [-5.91, 3.24, 8.6], [-4.42, 0.0, 8.21], [-4.43, 2.03, 8.28], [-4.43, 4.46, 8.28], [-5.91, 0.0, 9.69], [-5.91, 3.24, 10.4], [-5.9, 6.49, 11.54], [-4.44, 3.24, 11.76], [-4.44, 5.19, 11.65], [-4.44, 1.3, 11.65], [-5.91, 3.24, 12.94], [-5.91, 0.0, 13.64], [-5.91, 3.24, 14.91], [-4.44, 0.0, 14.91], [-4.44, 1.97, 14.91], [-4.44, 4.51, 14.91], [-5.91, 0.0, 16.18], [-5.91, 3.24, 16.88], [-5.91, 0.0, 18.15], [-4.44, 3.24, 18.15], [-4.44, 5.22, 18.15], [-4.44, 1.27, 18.15], [-5.91, 3.24, 19.42], [-5.91, 0.0, 20.13], [-5.91, 3.23, 21.36], [-4.44, -0.02, 21.33], [-4.44, 1.95, 21.42], [-4.44, 4.51, 21.42], [-5.9, 6.47, 22.71], [-5.87, 3.21, 23.43], [-5.9, 6.37, 24.52], [-4.43, 3.12, 24.69], [-4.43, 5.15, 24.96], [-4.44, 1.2, 25.08], [-5.94, 3.36, 26.1], [-2.95, 6.48, 7.15], [-2.95, 3.24, 8.6], [-1.46, 0.0, 8.21], [-1.47, 2.03, 8.28], [-1.47, 4.46, 8.28], [-2.96, 0.0, 9.69], [-2.96, 3.24, 10.4], [-2.95, 6.49, 11.54], [-1.48, 3.24, 11.76], [-1.48, 5.19, 11.65], [-1.48, 1.3, 11.65], [-2.96, 3.24, 12.94], [-2.96, 0.0, 13.64], [-2.96, 3.24, 14.91], [-1.48, 0.0, 14.91], [-1.48, 1.97, 14.91], [-1.48, 4.51, 14.91], [-2.96, 0.0, 16.18], [-2.96, 3.24, 16.88], [-2.96, 0.0, 18.15], [-1.48, 3.24, 18.15], [-1.48, 5.22, 18.15], [-1.48, 1.27, 18.15], [-2.96, 3.24, 19.42], [-2.96, 0.0, 20.13], [-2.96, 3.23, 21.36], [-1.48, -0.0, 21.35], [-1.47, 1.96, 21.45], [-1.48, 4.52, 21.44], [-2.97, 6.47, 22.71], [-3.0, 3.21, 23.43], [-2.95, 6.38, 24.52], [-1.44, 3.22, 24.57], [-1.4, 5.2, 24.92], [-1.58, 1.26, 24.91], [-2.92, 3.36, 26.1], [-14.78, 6.48, 7.15], [-14.78, 3.24, 8.6], [-13.29, 0.0, 8.21], [-13.3, 2.03, 8.28], [-13.3, 4.46, 8.28], [-14.79, 0.0, 9.69], [-14.79, 3.24, 10.4], [-14.78, 6.49, 11.54], [-13.31, 3.24, 11.76], [-13.31, 5.19, 11.65], [-13.31, 1.3, 11.65], [0.0, 3.24, 12.94], [0.0, 0.0, 13.64], [0.0, 3.24, 14.91], [-13.31, 0.0, 14.91], [-13.31, 1.97, 14.91], [-13.31, 4.51, 14.91], [0.0, 0.0, 16.18], [0.0, 3.24, 16.88], [0.0, 0.0, 18.15], [-13.31, 3.24, 18.15], [-13.31, 5.22, 18.15], [-13.31, 1.27, 18.15], [0.0, 3.24, 19.42], [0.0, 0.0, 20.13], [0.01, 3.25, 21.37], [-13.3, 0.01, 21.35], [-13.3, 1.97, 21.44], [-13.31, 4.54, 21.41], [0.01, 0.01, 22.73], [-14.74, 3.27, 23.41], [0.02, 0.07, 24.54], [-13.27, 3.33, 24.72], [-13.31, 5.27, 25.16], [-13.32, 1.34, 24.96], [-0.12, 3.11, 26.07], [-6.09, 4.12, 36.41], [-6.08, 1.95, 33.62], [-7.98, 3.02, 30.68], [-6.58, 1.52, 27.31], [-9.78, 4.12, 36.41], [-9.78, 1.95, 33.62], [-11.67, 2.94, 30.71], [-10.14, 1.77, 27.47], [-7.94, 0.87, 36.41], [-7.93, 5.19, 33.62], [-9.81, 6.24, 30.69], [-7.94, 4.89, 27.34], [-13.48, 4.12, 36.41], [-13.47, 1.95, 33.62], [-15.4, 3.02, 30.67], [-13.52, 1.78, 27.49], [-11.63, 0.87, 36.41], [-11.62, 5.19, 33.62], [-13.59, -0.26, 30.6], [-11.77, 5.03, 27.56], [-2.39, 4.12, 36.41], [-2.38, 1.95, 33.62], [-4.32, 2.95, 30.6], [-2.27, 1.53, 27.33], [-15.33, 0.87, 36.41], [-15.32, 5.19, 33.62], [-2.41, 6.24, 30.77], [-0.87, 4.91, 27.35], [-4.24, 0.87, 36.41], [-4.23, 5.19, 33.62], [-6.15, 6.26, 30.75], [-4.41, 4.74, 27.43]], "largest_force_eV_per_A": 0.107}, "notes_on_the_results": {"warnings": ["The Fermi level has reached r²SCAN's own conduction band, whose carriers hold it back, so the barriers are less sure. The edges are read just behind the relaxed atoms.", "Alone, the slab of La has rearranged, moving an atom of La by 2.1 Å. Its bare levels are that slab's, and the work is measured against it.", "Relaxation hadn't settled in the joined cell (0.11 eV/Å)."]}, "run_times": ["structure search with the learned potential PET-MAD and D3 (212 atoms): 581 s on 16 vCPUs (AMD EPYC).", "r²SCAN+rVV10 potentials and edges of a bulk crystal in our DFT code (6 atoms): 4 s on 16 vCPUs (AMD EPYC).", "HSE06 band edges of a bulk crystal in our DFT code (6 atoms): 6 s on 16 vCPUs (AMD EPYC).", "r²SCAN+rVV10 relaxation of a slab in our DFT code, 4 runs (180 to 212 atoms): 539 to 4,095 s each on 16 vCPUs (Intel Xeon).", "r²SCAN+rVV10 single point of a slab in our DFT code (212 atoms): 430 s on 60 vCPUs (Intel Xeon).", "r²SCAN+rVV10 single point of a slab in our DFT code (180 atoms): 222 s on 16 vCPUs (Intel Xeon).", "r²SCAN+rVV10 relaxation of a slab in our DFT code (32 atoms): 539 s on 16 vCPUs (Intel Xeon).", "r²SCAN+rVV10 single point of a slab in our DFT code (32 atoms): 159 s on 16 vCPUs (Intel Xeon)."]}